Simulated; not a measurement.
{"property": "how strain changes a point defect's energies", "host": "monoclinic HfO2", "formula": "HfO2", "defect": "Al on a site of Hf paired with Sn on a site of Hf", "symbol": "Al_Hf–Sn_Hf", "method": "Plane-wave PAW DFT, in a supercell of 144 sites with one k-point away from Γ, Gaussian smearing of 0.01 eV and no symmetry, at 0 K and without vibrations, dispersion or spin–orbit coupling. Each charge starts from its own lowest site, structure and spin, which a search of many sites, rebonded shapes and random moves had found in r²SCAN and HSE06, without strain and with an older build. HSE06 relaxed the atoms to 0.005 eV/Å without strain, and to 0.01 at each strain of the series. DD-r²SCAN and r²SCAN each moved the atoms again, without strain. Each method has its own lattice and elastic constants, and its cutoff's middle is 510 eV in HSE06, 570 eV in DD-r²SCAN and 570 eV in r²SCAN. DD-r²SCAN is a dielectric-dependent global hybrid on r²SCAN, whose 22.0% of exact exchange is the inverse of r²SCAN's optical permittivity. Each relaxed cell was searched for lower electronic states. A strained one starts from the unstrained structure and magnetic order, so another form may come lower under strain. Dipoles come from the stress less the perfect supercell's, averaged over the defect's own symmetry. Charged formation energies have Kumagai and Oba's correction, with r²SCAN's static permittivity and its slope in the strain. Their dipoles take the band edge's own slope, in place of the program's estimated offset.", "known_error": "Against measurements, and as a share of their mean size, HSE06 missed the volumes of 12 dopants in Si, Ge, GaAs and diamond by 20% on average, the pressure shifts of 16 levels in Si, Ge, GaAs and InP by 19%, and the traceless dipoles of 6 defects in Si and diamond by 26%, with every clear sign right. Most of those levels' shifts are largely the band's own. No other host was checked, and so no oxide or nitride.", "definitions": "Strain and stress are positive in tension. The conventional cell's a lies along x and its b in the plane of x and y, and tensors are listed as xx, yy, zz, yz, xz and xy. The elastic dipole is minus the formation energy's slope in the strain, with the atoms' chemical potentials fixed. The relaxation volume is that energy's slope in the pressure, where 1 Å³ is 6.24 meV/GPa. It's the crystal's change of volume at a fixed number of sites. An atom's listed neighbours are only its nearest, and may leave out bonds that are over about a tenth longer. A charged defect's values depend on where its electrons go, and have the Fermi level tied to the valence band's top unless they name the conduction band. Where a strain splits either edge, dipoles and slopes take its mean, while the series takes the highest valence state and the lowest conduction one. Under biaxial strain the crystal is a film on the named plane with a free face, and under uniaxial stress a bar along the named direction with free sides, both by linear elasticity. The values hold only for the printed form and its copies under the host's symmetry. Any form on an unlike site or along an unlike bond wasn't strained, though it can lie close in energy and have slopes of the other sign.", "notes": ["By the search it can also take the charge 0 and +1, at which it wasn't strained."], "host_crystal": {"space_group": "P2_1/c", "a_b_c_Å": {"HSE06": [5.127, 5.174, 5.302], "DD-r²SCAN": [5.102, 5.164, 5.274], "r²SCAN": [5.113, 5.182, 5.295]}, "β_in_HSE06_degrees": 99.6, "volume_per_atom_Å3": {"HSE06": 11.56, "DD-r²SCAN": 11.42, "r²SCAN": 11.53}, "bulk_modulus_GPa": {"HSE06": 209, "DD-r²SCAN": 202, "r²SCAN": 195}, "elastic_constants_in_HSE06_GPa": {"C11": 358, "C12": 180, "C13": 107, "C15": 45, "C22": 421, "C23": 174, "C25": -9, "C33": 305, "C35": 2, "C44": 97, "C46": -11, "C55": 101, "C66": 141}, "band_gap_eV": {"HSE06": 5.72, "DD-r²SCAN": 6.59, "r²SCAN": 4.59}, "gap_under_pressure_meV_per_GPa": {"HSE06": 0.4, "DD-r²SCAN": 7.8, "r²SCAN": 5.4}, "dipole_to_add_per_unit_charge_for_the_conduction_band_in_HSE06_eV": [0.9, 1.7, -2.1, 0.0, -2.7, 0.0]}, "states": [{"charge": -1, "net_spin_μB": 0, "structure_in_HSE06": {"point_group_within_0.1_Å": "1", "in_words": "One Al has 3 O at 1.85 to 1.93 Å and 3 O at 2.08 to 2.11 Å, and lies 0.25 Å from a site of Hf, which in the perfect crystal has 7 neighbours at a mean 2.15 Å. One Sn has 6 O at 2.04 to 2.21 Å, and lies 0.24 Å from a site of Hf, which in the perfect crystal has 7 neighbours at a mean 2.15 Å. The host's other largest moves are O by 0.32 Å.", "nearest_atoms_Å": ["Al -1.31 -1.27 0.35", "Sn 1.30 1.27 -0.35", "O 0.25 -2.27 0.48", "O -0.43 0.17 -0.58", "O -0.68 -0.54 2.02", "O 0.31 2.84 0.48", "O -2.08 -2.47 -1.17", "O 2.11 0.03 1.10", "O 0.65 2.05 -2.15", "O -2.92 -0.14 1.04", "O -2.47 -2.70 1.38", "O 2.52 -0.14 -1.48", "O 2.96 2.47 -1.20", "O -2.75 0.04 -1.69"]}, "Bader_charges_and_volumes_in_HSE06": "Al +2.59 e and 3.6 Å³; Sn +2.59 e and 10.1 Å³; the perfect host's Hf +2.77 e and 9.8 Å³; the perfect host's O -1.39 e and 12.5 Å³", "elastic_dipole_eV": {"HSE06": [-3.5, -15.2, -1.7, -0.2, 4.1, -1.4], "DD-r²SCAN": [-3.1, -16.8, -0.2, -0.3, 3.9, -1.5], "r²SCAN": [-2.2, -15.0, 0.0, -0.3, 3.8, -1.7]}, "relaxation_volume_Å3": {"HSE06": -3.7, "DD-r²SCAN": -2.6, "r²SCAN": -2.3}, "relaxation_volume_with_the_Fermi_level_at_the_conduction_band_Å3": {"HSE06": -3.8, "DD-r²SCAN": -3.8, "r²SCAN": -3.1}, "slopes_of_the_formation_energy": {"meV_per_%_of_biaxial_strain": {"(0 0 1)": {"HSE06": 186, "DD-r²SCAN": 208, "r²SCAN": 183}}, "meV_per_%_of_strain_under_uniaxial_stress": {"[1 0 0]": {"HSE06": -5, "DD-r²SCAN": -18, "r²SCAN": -18}}}}, {"charge": -3, "net_spin_μB": 0, "structure_in_HSE06": {"point_group_within_0.1_Å": "1", "in_words": "One Al has 6 O at 1.84 to 2.17 Å, and lies 0.27 Å from a site of Hf, which in the perfect crystal has 7 neighbours at a mean 2.15 Å. One Sn has 3 O at 2.16 to 2.22 Å and 2 O at 2.48 to 2.58 Å, and lies 0.38 Å from a site of Hf, which in the perfect crystal has 7 neighbours at a mean 2.15 Å. The host's other largest moves are O by 0.52 Å, O by 0.49 Å and O by 0.35 Å.", "nearest_atoms_Å": ["Al -1.23 -1.29 0.29", "Sn 1.22 1.29 -0.30", "O -0.62 0.14 -0.68", "O 0.36 -2.23 0.42", "O -0.59 -0.51 1.95", "O -2.36 -2.65 1.29", "O -2.00 -2.42 -1.24", "O 0.35 3.12 0.43", "O -2.88 -0.08 1.02", "O 0.70 2.13 -2.28", "O 2.39 -0.21 1.30", "O 2.83 -0.24 -1.61", "O -2.80 0.14 -1.83"]}, "Bader_charges_and_volumes_in_HSE06": "Al +2.59 e and 3.5 Å³; Sn +1.52 e and 16.5 Å³", "elastic_dipole_eV": {"HSE06": [24.9, 4.1, 10.9, 0.2, 4.1, -6.6], "DD-r²SCAN": [27.5, 3.4, 15.2, 0.3, 3.9, -6.8], "r²SCAN": [25.9, 3.6, 13.7, 0.2, 4.1, -6.4]}, "relaxation_volume_Å3": {"HSE06": 11.5, "DD-r²SCAN": 15.0, "r²SCAN": 14.1}, "relaxation_volume_with_the_Fermi_level_at_the_conduction_band_Å3": {"HSE06": 11.3, "DD-r²SCAN": 11.2, "r²SCAN": 11.5}, "slopes_of_the_formation_energy": {"meV_per_%_of_biaxial_strain": {"(0 0 1)": {"HSE06": -175, "DD-r²SCAN": -153, "r²SCAN": -152}}, "meV_per_%_of_strain_under_uniaxial_stress": {"[1 0 0]": {"HSE06": -199, "DD-r²SCAN": -231, "r²SCAN": -212}}}}], "levels": [{"transition": "(-1/-3)", "above_the_valence_band_eV": {"HSE06": 4.47, "DD-r²SCAN": 5.14, "r²SCAN": 3.76}, "growth_of_its_distance_from_the_valence_band_meV_per_GPa": {"HSE06": 47, "DD-r²SCAN": 55, "r²SCAN": 51}, "growth_of_its_distance_from_the_conduction_band_meV_per_GPa": {"HSE06": -47, "DD-r²SCAN": -47, "r²SCAN": -46}}], "agreement_of_the_methods": "Each of the defect's volumes and slopes has 3 methods. Of the 10 that aren't close to zero, they agree on every sign, and their range is a median 14% of the largest size. They agree on the order of the charges' volumes.", "series_in_HSE06": {"hydrostatic_pressure": {"volume_change_%": [-1.5, 0.0, 1.5], "pressure_GPa": [3.05, 0.0, -3.16], "band_gap_eV": [5.732, 5.718, 5.723], "charge_-1": {"change_in_formation_energy_meV": [-64, 0, 78], "mean_distance_from_Al_to_its_3_nearest_O_Å": [1.896, 1.901, 1.907], "mean_distance_from_Sn_to_its_6_nearest_O_Å": [2.1, 2.105, 2.111]}, "charge_-3": {"change_in_formation_energy_meV": [248, 0, -201], "mean_distance_from_Al_to_its_5_nearest_O_Å": [1.932, 1.942, 1.952], "mean_distance_from_Sn_to_its_3_nearest_O_Å": [2.194, 2.194, 2.195]}, "(-1/-3)_above_the_valence_band_eV": [4.63, 4.474, 4.335]}, "biaxial_strain_on_(0 0 1)": {"strain_%": [-2.0, -1.0, 0.0, 1.0, 2.0], "stress_GPa": [-8.91, -4.41, 0.0, 4.24, 8.28], "volume_change_per_unit_strain": 1.08, "band_gap_eV": [5.882, 5.782, 5.718, 5.67, 5.63], "rise_of_the_valence_top_beyond_its_mean_slope_meV": [-37, -8, 0, -7, -28], "charge_-1": {"change_in_formation_energy_meV": [-401, -195, 0, 176, 325], "mean_distance_from_Al_to_its_3_nearest_O_Å": [1.888, 1.895, 1.901, 1.907, 1.908], "mean_distance_from_Sn_to_its_6_nearest_O_Å": [2.083, 2.094, 2.105, 2.117, 2.128]}, "charge_-3": {"change_in_formation_energy_meV": [351, 172, 0, -176, -358], "mean_distance_from_Al_to_its_5_nearest_O_Å": [1.935, 1.939, 1.942, 1.944, 1.944], "mean_distance_from_Sn_to_its_3_nearest_O_Å": [2.164, 2.179, 2.194, 2.206, 2.217]}, "(-1/-3)_above_the_valence_band_eV": [4.85, 4.658, 4.474, 4.298, 4.133]}, "uniaxial_stress_along_[1 0 0]": {"strain_%": [-1.0, 0.0, 1.0], "stress_GPa": [-2.48, 0.0, 2.59], "volume_change_per_unit_strain": 0.49, "band_gap_eV": [5.737, 5.718, 5.7], "charge_-1": {"change_in_formation_energy_meV": [8, 0, -2], "mean_distance_from_Al_to_its_3_nearest_O_Å": [1.9, 1.901, 1.903], "mean_distance_from_Sn_to_its_6_nearest_O_Å": [2.103, 2.105, 2.108]}, "charge_-3": {"change_in_formation_energy_meV": [198, 0, -200], "mean_distance_from_Al_to_its_5_nearest_O_Å": [1.944, 1.942, 1.939], "mean_distance_from_Sn_to_its_3_nearest_O_Å": [2.197, 2.194, 2.191]}, "(-1/-3)_above_the_valence_band_eV": [4.569, 4.474, 4.375]}}, "run_times": ["HSE06 relaxation and search for lower states of the perfect supercell, in the DFT code (144 atoms): 42 s on one H200.", "HSE06 relaxation and search for lower states, in the DFT code, 2 runs (144 atoms): 41 to 45 s each on one H100.", "HSE06 relaxations and searches for lower states under strain of the perfect supercell, in the DFT code, 2 runs (144 atoms): 76 to 92 s each on one H200.", "HSE06 relaxations and searches for lower states under strain of the perfect supercell, in the DFT code (144 atoms): 138 s on one H100.", "HSE06 relaxations and searches for lower states under strain, in the DFT code, 2 runs (144 atoms): 275 to 291 s each on one H100.", "DD-r²SCAN relaxation and search for lower states of the perfect supercell, in the DFT code (144 atoms): 56 s on one H200.", "DD-r²SCAN relaxation and search for lower states, in the DFT code, 2 runs (144 atoms): 56 to 60 s each on one H100.", "r²SCAN relaxation and search for lower states of the perfect supercell, in the DFT code (144 atoms): 178 s on 16 vCPUs (AMD EPYC).", "r²SCAN relaxation and search for lower states, in the DFT code, 2 runs (144 atoms): 254 to 337 s each on 16 vCPUs (AMD EPYC 9755)."]}